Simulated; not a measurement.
{"property": "binding of a point defect to a dislocation", "host": "Mo", "host_structure": "bcc", "dislocation": "1/2⟨111⟩ edge dislocation", "burgers_vector": "1/2⟨111⟩, 2.71 Å long", "line": "⟨112⟩", "glide_plane": "{110}", "defect": "Sn in place of Mo", "series": ["Substitutes for Mo, and its vacancy, at the 1/2⟨111⟩ edge dislocation in Mo, by defect", "Sn in place of Mo at the dislocations of Mo, by dislocation", "Substitutional Sn at the 1/2⟨111⟩ edge dislocation in bcc elements, by host"], "definition": "The defect's energy in the perfect crystal less that at its best place found at the core, each over the same cell without it, so that a positive value means attraction. The defect is defined by the atoms added and removed, and may take any shape.", "cell": "A periodic cell of 609 atoms, 7.7 Å long along the line, has two straight dislocations of opposite sign. Each lies 24 Å from the nearest other, and the cell was strained to cancel its mean normal stresses across the line, which leaves shear stresses of up to 0.1 GPa. One dislocation takes the defect.", "method": "Plane-wave PAW DFT in our DFT code, at 0 K, with no vibrations or spin–orbit coupling. Every run has a cutoff of 330 eV (the middle of its fade, and below the program's default for many elements) and Gaussian smearing of 0.25 eV. PBEsol relaxed the structures, at its own lattice. The values in r²SCAN and RPBE are single points on those, scaled to each one's own volume. Each supercell's energy follows our DFT code's search for lower electronic states, magnetic ones included. The reference is a perfect supercell of 216 atoms with the same length along the line. Forces are under 0.02 eV/Å, with the atoms over 11 Å across the line from the defect held, on a 1×1×2 k-mesh that is shifted by a quarter step. Half-shifted meshes of 2×2×8 and 3×3×8 in the two cells, run from the same moments with no new search, change PBEsol's binding by +0.13 eV, which is added to each method's value. They also decide between places within 0.08 eV.", "search": "At the core the learned potential PET-MAD made 48 relaxations, from unlike sites and from random leaps. DFT relaxed 5 structures: the lowest of those and some sites picked for their strain or bonding. The perfect crystal was searched likewise, with 1 in DFT.", "known_errors": "This kind of calculation narrowly missed its check against measurements. r²SCAN gave 9 of 13 bindings within a factor of 1.5 (median error 18%), while H in Al, N in Fe, O in Ta and Ag in Al were 36 to 70% too weak. Differences between like cases had 13 of 16 signs right, but a median error of 53%, where 50% was allowed. That covers only the hosts Al, Fe, Ni, Cu, Ag, Ta and W. In a test with embedded-atom potentials, this cell bound a vacancy 6% more strongly in W and 2% more strongly in Fe than a cell over twice as wide. In 5 DFT repeats, a line at least half as long again changed the binding by 0.015 eV (3%) on average. In 11 random cases, a search twice as wide and from another seed changed none by over 0.03 eV (3%). On nine bindings in Al, Cu, Mo and W, eight of them in smaller cells, r²SCAN in VASP differed by 0.012 eV (2%) on average, and by at most 0.035 eV (9%). On 27 in Al, Nb and Ta it differed by 0.029 eV (4%) on average, and most for Fe, whose moments differed too: by 0.12 eV (14%) in Ta, and by 0.23 eV in Nb, where our DFT code found no binding. In 58 tests of r²SCAN, PBEsol and RPBE on small cells, these settings gave forces within 0.5% of those at 600 eV with the default cores.", "binding_energy_eV": {"PBEsol": 1.1, "r²SCAN": 1.12, "RPBE": 1.12}, "agreement": "All find attraction. They span 0.02 eV, or 2% of their mean size.", "by_place": {"about": "PBEsol's binding at each unlike place that it relaxed, on the relaxations' mesh, plus the finer meshes' change of the best place's binding. So the other rows can be 0.1 eV off.", "columns": ["x from the core's middle (Å)", "y", "the clean site's volume (% over the crystal's)", "nearest atoms", "binding (eV)"], "rows": [[0.3, 1.7, 15.5, "14 Mo at 2.76–3.37 Å", 1.1], [-0.7, 1.7, 15.0, "14 Mo at 2.75–3.42 Å", 1.08], [-1.8, -0.5, -2.7, "12 Mo at 2.58–3.19 Å", 0.03], [-4.7, -13.9, 0.0, "14 Mo at 2.78–3.14 Å", 0.01, "between the dislocations"], [-0.2, -2.9, -4.9, "14 Mo at 2.67–3.09 Å", -0.29]]}, "structures_in_PBEsol": {"about": "Of the main states. Atoms are given in Å from the guest, with z along the line, and at the core y normal to {110}. The crystal's nearest neighbours are 2.71 Å apart. A Löwdin charge depends on its basis, and suits only a comparison of the two places.", "clean_core": {"atoms_unlike_the_crystal's_by_common_neighbour_analysis_in_7.67_ang_of_line": {"other": 12}}, "at_the_core": {"ang_from_the_core's_middle": 1.8, "side": "away from the extra half-plane (stretched)", "clean_site's_Voronoi_volume_percent_over_the_crystal's": 15.5, "nearest_atoms": "14 Mo at 2.76–3.37 Å", "ang_off_its_site": 0.11, "host_atoms_that_moved_over_0.3_bonds": 0, "Lowdin_charge_e": -0.39, "moment_added_to_the_cell_muB": 0.0, "atoms": ["Sn 0.00 0.00 0.00", "Mo 0.38 -2.40 1.30", "Mo 1.03 2.18 -1.33", "Mo -1.03 2.18 1.34", "Mo -0.44 -2.40 -1.29", "Mo -1.26 -0.03 -2.63", "Mo 1.26 -0.02 2.63", "Mo -1.99 2.13 -1.28", "Mo 1.98 2.13 1.29", "Mo 3.24 0.08 0.04", "Mo -3.26 0.07 -0.04", "Mo 2.04 -2.31 -1.23", "Mo 2.23 0.04 -2.51", "Mo -2.09 -2.33 1.24", "Mo -2.25 0.03 2.52", "Mo 2.86 -2.24 1.32", "Mo -2.91 -2.25 -1.32"]}, "in_the_perfect_crystal": {"nearest_atoms": "14 Mo at 2.78–3.12 Å", "ang_off_its_site": 0.0, "host_atoms_that_moved_over_0.3_bonds": 0, "Lowdin_charge_e": -0.34, "moment_added_to_the_cell_muB": 0.0, "atoms": ["Sn 0.00 0.00 0.00", "Mo 0.94 0.00 2.62", "Mo -0.94 0.00 -2.62", "Mo -0.93 2.27 1.31", "Mo 0.93 -2.27 -1.31", "Mo 0.93 2.28 -1.31", "Mo -0.93 -2.28 1.31", "Mo 2.79 0.00 0.01", "Mo -2.79 0.00 -0.01", "Mo 1.80 0.00 -2.54", "Mo -1.80 0.00 2.54", "Mo 1.80 -2.21 1.27", "Mo -1.80 2.21 -1.27", "Mo 1.80 2.21 1.27", "Mo -1.80 -2.21 -1.27"]}}, "run_times": ["PBEsol relaxation of the host alone in the dipole's cell, with a search for lower electronic states, in our DFT code (609 atoms): 185 s on one H200.", "a search of a defect's sites and shapes, with the learned potential PET-MAD, 2 runs (216 to 609 atoms): 53 to 152 s each on 16 vCPUs (AMD EPYC, Intel Xeon).", "PBEsol relaxation of the defect in the dipole's cell, with a search for lower electronic states, in our DFT code, 5 runs (609 atoms): 163 to 176 s each on one H200.", "PBEsol single point of the host alone in the dipole's cell, on a finer mesh, in our DFT code (609 atoms): 98 s on one H100.", "PBEsol single point of the defect in the dipole's cell, on a finer mesh, in our DFT code, 2 runs (609 atoms): 83 to 86 s each on one H200.", "r²SCAN single point of the defect in the dipole's cell, with a search for lower electronic states, in our DFT code (609 atoms): 323 s on one H200.", "r²SCAN single point of the host alone in the dipole's cell, with a search for lower electronic states, in our DFT code (609 atoms): 339 s on one H100.", "RPBE single point of the defect in the dipole's cell, with a search for lower electronic states, in our DFT code (609 atoms): 146 s on one H200.", "RPBE single point of the host alone in the dipole's cell, with a search for lower electronic states, in our DFT code (609 atoms): 151 s on one H200.", "PBEsol relaxation of the host alone in the perfect supercell, with a search for lower electronic states, in our DFT code (216 atoms): 730 s on 16 vCPUs (AMD EPYC).", "PBEsol relaxation of the defect in the perfect supercell, with a search for lower electronic states, in our DFT code (216 atoms): 814 s on 16 vCPUs (AMD EPYC).", "PBEsol single point of the host alone in the perfect supercell, on a finer mesh, in our DFT code (216 atoms): 25 s on one H200.", "PBEsol single point of the defect in the perfect supercell, on a finer mesh, in our DFT code (216 atoms): 26 s on one H200.", "r²SCAN single point of the defect in the perfect supercell, with a search for lower electronic states, in our DFT code (216 atoms): 1,492 s on 16 vCPUs (AMD EPYC).", "r²SCAN single point of the host alone in the perfect supercell, with a search for lower electronic states, in our DFT code (216 atoms): 1,361 s on 16 vCPUs (AMD EPYC).", "RPBE single point of the defect in the perfect supercell, with a search for lower electronic states, in our DFT code (216 atoms): 734 s on 16 vCPUs (AMD EPYC).", "RPBE single point of the host alone in the perfect supercell, with a search for lower electronic states, in our DFT code (216 atoms): 723 s on 16 vCPUs (AMD EPYC)."]}